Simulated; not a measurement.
{"property": "how strain changes a point defect's energies", "host": "monoclinic HfO2", "formula": "HfO2", "defect": "an interstitial Ta", "symbol": "Ta_i", "method": "Plane-wave PAW DFT, in a supercell of 144 sites with one k-point away from Γ, Gaussian smearing of 0.01 eV and no symmetry, at 0 K and without vibrations, dispersion or spin–orbit coupling. Each charge starts from its own lowest site, structure and spin, which a search of many sites, rebonded shapes and random moves had found in r²SCAN and HSE06, without strain. HSE06 relaxed the atoms to 0.005 eV/Å without strain, and to 0.01 at each strain of the series. DD-r²SCAN and r²SCAN each moved the atoms again, without strain. Each method has its own lattice and elastic constants, and its cutoff's middle is 510 eV in HSE06, 570 eV in DD-r²SCAN and 570 eV in r²SCAN. DD-r²SCAN is a dielectric-dependent global hybrid on r²SCAN, whose 22.0% of exact exchange is the inverse of r²SCAN's optical permittivity. Each relaxed cell was searched for lower electronic states, with an open shell's net spin held. A strained one starts from the unstrained structure and magnetic order, so another form may come lower under strain. Dipoles come from the stress less the perfect supercell's, averaged over the defect's own symmetry. Charged formation energies have Kumagai and Oba's correction, with r²SCAN's static permittivity and its slope in the strain. Their dipoles take the band edge's own slope, in place of the program's estimated offset.", "known_error": "Against measurements, and as a share of their mean size, HSE06 missed the volumes of 12 dopants in Si, Ge, GaAs and diamond by 20% on average, the pressure shifts of 16 levels in Si, Ge, GaAs and InP by 19%, and the traceless dipoles of 6 defects in Si and diamond by 26%, with every clear sign right. Most of those levels' shifts are largely the band's own. No other host was checked, and so no oxide or nitride.", "definitions": "Strain and stress are positive in tension. The conventional cell's a lies along x and its b in the plane of x and y, and tensors are listed as xx, yy, zz, yz, xz and xy. The elastic dipole is minus the formation energy's slope in the strain, with the atoms' chemical potentials fixed. The relaxation volume is that energy's slope in the pressure, where 1 Å³ is 6.24 meV/GPa. It's the crystal's change of volume at a fixed number of sites. An atom's listed neighbours are only its nearest, and may leave out bonds that are over about a tenth longer. A charged defect's values depend on where its electrons go, and have the Fermi level tied to the valence band's top unless they name the conduction band. Where a strain splits either edge, dipoles and slopes take its mean, while the series takes the highest valence state and the lowest conduction one. Under biaxial strain the crystal is a film on the named plane with a free face, and under uniaxial stress a bar along the named direction with free sides, both by linear elasticity. The values hold only for the printed form and its copies under the host's symmetry. Any form on an unlike site or along an unlike bond wasn't strained, though it can lie close in energy and have slopes of the other sign.", "notes": ["By the search it can also take the charge -3, +2, +3, +4 and +5, at which it wasn't strained.", "All the methods share a supercell and k-point that needn't have the host's symmetry. Where an unpaired electron has nearly equal orbitals to choose from, that can pick one or turn the dipole.", "The series has no value for the charge -1 at any strain, since its run didn't finish."], "host_crystal": {"space_group": "P2_1/c", "a_b_c_Å": {"HSE06": [5.127, 5.174, 5.302], "DD-r²SCAN": [5.102, 5.164, 5.274], "r²SCAN": [5.113, 5.182, 5.295]}, "β_in_HSE06_degrees": 99.6, "volume_per_atom_Å3": {"HSE06": 11.56, "DD-r²SCAN": 11.42, "r²SCAN": 11.53}, "bulk_modulus_GPa": {"HSE06": 209, "DD-r²SCAN": 202, "r²SCAN": 195}, "elastic_constants_in_HSE06_GPa": {"C11": 358, "C12": 180, "C13": 107, "C15": 45, "C22": 421, "C23": 174, "C25": -9, "C33": 305, "C35": 2, "C44": 97, "C46": -11, "C55": 101, "C66": 141}, "band_gap_eV": {"HSE06": 5.72, "DD-r²SCAN": 6.59, "r²SCAN": 4.59}, "gap_under_pressure_meV_per_GPa": {"HSE06": 0.4, "DD-r²SCAN": 7.8, "r²SCAN": 5.4}, "dipole_to_add_per_unit_charge_for_the_conduction_band_in_HSE06_eV": [0.9, 1.7, -2.1, 0.0, -2.7, 0.0]}, "states": [{"charge": 1, "net_spin_μB": 0, "structure_in_HSE06": {"point_group_within_0.1_Å": "1", "in_words": "One Ta lies between the sites, with 7 O at 2.08 to 2.37 Å, 1 Hf at 2.57 Å and 4 Hf at 2.74 to 2.94 Å. The host's other largest moves are O by 0.39 Å and Hf by 0.33 Å.", "nearest_atoms_Å": ["Ta 0.00 0.00 0.00", "O 1.61 1.20 -0.69", "O -0.81 -1.27 1.44", "O -1.30 1.68 0.49", "O 0.93 0.98 1.76", "O -0.33 -1.81 -1.20", "O -0.65 0.67 -2.12", "O 1.91 -1.34 -0.41", "Hf 1.13 -0.42 -2.27", "Hf -2.51 -0.01 1.10", "Hf 0.51 -2.70 0.63", "Hf 0.51 2.77 0.60", "Hf 2.75 0.04 1.03"]}, "Bader_charges_and_volumes_in_HSE06": "Ta +1.56 e and 12.1 Å³; the perfect host's Hf +2.77 e and 9.8 Å³; the perfect host's O -1.39 e and 12.5 Å³", "elastic_dipole_eV": {"HSE06": [12.9, 21.3, 18.6, 1.2, -5.3, 3.6], "DD-r²SCAN": [13.3, 22.5, 18.6, 0.6, -5.3, 3.7], "r²SCAN": [13.3, 21.9, 18.4, 0.6, -5.3, 3.5]}, "relaxation_volume_Å3": {"HSE06": 13.5, "DD-r²SCAN": 14.2, "r²SCAN": 14.6}, "relaxation_volume_with_the_Fermi_level_at_the_conduction_band_Å3": {"HSE06": 13.6, "DD-r²SCAN": 15.5, "r²SCAN": 15.5}, "slopes_of_the_formation_energy": {"meV_per_%_of_biaxial_strain": {"(0 0 1)": {"HSE06": -189, "DD-r²SCAN": -196, "r²SCAN": -193}}, "meV_per_%_of_strain_under_uniaxial_stress": {"[1 0 0]": {"HSE06": -49, "DD-r²SCAN": -56, "r²SCAN": -58}}}}, {"charge": 0, "net_spin_μB": 1, "structure_in_HSE06": {"point_group_within_0.04_Å": "1", "in_words": "One Ta lies between the sites, with 6 O at 2.07 to 2.35 Å, 2 Hf at 2.60 to 2.64 Å and 2 Hf at 2.83 to 2.88 Å. The host's other largest moves are O by 0.41 Å, O by 0.36 Å, O by 0.31 Å and Hf by 0.30 Å. The largest moments, in μB, are 0.37 on Ta and 0.22 on Hf.", "nearest_atoms_Å": ["Ta 0.00 0.00 0.00", "O 0.62 1.30 -1.49", "O -1.80 -1.09 0.61", "O 0.43 -0.62 2.08", "O 1.12 -1.74 -0.57", "O -0.01 1.81 1.13", "O -1.12 -0.94 -1.83", "Hf -1.41 0.49 2.13", "Hf 2.35 0.04 -1.21", "Hf -0.86 2.61 -0.66", "Hf -0.74 -2.71 -0.67", "O -2.56 1.58 0.46"]}, "Bader_charges_and_volumes_in_HSE06": "Ta +1.28 e and 13.1 Å³", "elastic_dipole_eV": {"HSE06": [15.4, 19.5, 13.4, 1.9, -9.1, -5.0], "DD-r²SCAN": [16.3, 20.5, 14.8, 1.5, -9.5, -5.3], "r²SCAN": [15.9, 19.7, 14.3, 1.4, -9.1, -4.9]}, "relaxation_volume_Å3": {"HSE06": 12.8, "DD-r²SCAN": 14.3, "r²SCAN": 14.4}, "slopes_of_the_formation_energy": {"meV_per_%_of_biaxial_strain": {"(0 0 1)": {"HSE06": -257, "DD-r²SCAN": -255, "r²SCAN": -248}}, "meV_per_%_of_strain_under_uniaxial_stress": {"[1 0 0]": {"HSE06": -106, "DD-r²SCAN": -119, "r²SCAN": -115}}}}, {"charge": -1, "net_spin_μB": 0, "structure_in_HSE06": {"point_group_within_0.1_Å": "1", "in_words": "One Ta lies between the sites, with 6 O at 2.09 to 2.33 Å, 2 Hf at 2.61 to 2.64 Å and 2 Hf at 2.83 to 2.84 Å. The host's other largest moves are O by 0.41 Å, O by 0.40 Å, O by 0.34 Å and Hf by 0.31 Å.", "nearest_atoms_Å": ["Ta 0.00 0.00 0.00", "O -0.65 -1.32 1.49", "O -1.16 1.70 0.62", "O 1.80 1.04 -0.61", "O -0.38 0.61 -2.14", "O -0.01 -1.87 -1.15", "O 1.11 0.90 1.84", "Hf -2.37 -0.10 1.16", "Hf 1.40 -0.54 -2.13", "Hf 0.72 2.67 0.67", "Hf 0.84 -2.63 0.65", "O 2.58 -1.64 -0.45"]}, "Bader_charges_and_volumes_in_HSE06": "Ta +1.11 e and 13.7 Å³", "elastic_dipole_eV": {"HSE06": [21.2, 18.3, 11.6, 3.4, -11.1, -4.3], "DD-r²SCAN": [22.9, 19.3, 14.4, 2.9, -11.6, -4.5], "r²SCAN": [21.9, 18.4, 13.8, 2.7, -11.1, -4.2]}, "relaxation_volume_Å3": {"HSE06": 14.1, "DD-r²SCAN": 16.7, "r²SCAN": 16.5}, "relaxation_volume_with_the_Fermi_level_at_the_conduction_band_Å3": {"HSE06": 14.0, "DD-r²SCAN": 15.5, "r²SCAN": 15.6}, "slopes_of_the_formation_energy": {"meV_per_%_of_biaxial_strain": {"(0 0 1)": {"HSE06": -326, "DD-r²SCAN": -318, "r²SCAN": -306}}, "meV_per_%_of_strain_under_uniaxial_stress": {"[1 0 0]": {"HSE06": -180, "DD-r²SCAN": -200, "r²SCAN": -191}}}}], "levels": [{"transition": "(+1/0)", "above_the_valence_band_eV": {"HSE06": 4.63, "DD-r²SCAN": 5.1, "r²SCAN": 3.79}, "growth_of_its_distance_from_the_valence_band_meV_per_GPa": {"HSE06": -5, "DD-r²SCAN": 1, "r²SCAN": -2}, "growth_of_its_distance_from_the_conduction_band_meV_per_GPa": {"HSE06": 5, "DD-r²SCAN": 7, "r²SCAN": 7}}, {"transition": "(0/-1)", "above_the_valence_band_eV": {"HSE06": 5.01, "DD-r²SCAN": 5.61, "r²SCAN": 4.23}, "growth_of_its_distance_from_the_valence_band_meV_per_GPa": {"HSE06": 8, "DD-r²SCAN": 15, "r²SCAN": 13}, "growth_of_its_distance_from_the_conduction_band_meV_per_GPa": {"HSE06": -8, "DD-r²SCAN": -7, "r²SCAN": -8}}], "agreement_of_the_methods": "Each of the defect's volumes and slopes has 3 methods. Of the 15 that aren't close to zero, they differ on the sign of 1 (the shift of (+1/0) from the valence band), and their range is a median 11% of the largest size. They differ on the order of the charges' volumes.", "series_in_HSE06": {"hydrostatic_pressure": {"volume_change_%": [-1.5, 0.0, 1.5], "pressure_GPa": [3.05, 0.0, -3.16], "band_gap_eV": [5.732, 5.718, 5.723], "charge_+1": {"change_in_formation_energy_meV": [265, 0, -269], "the_same_at_the_conduction_band_meV": [279, 0, -264], "mean_distance_from_Ta_to_its_6_nearest_O_Å": [2.179, 2.184, 2.189]}, "charge_0": {"change_in_formation_energy_meV": [256, 0, -245], "mean_distance_from_Ta_to_its_5_nearest_O_Å": [2.145, 2.152, 2.158]}, "charge_-1": {"change_in_formation_energy_meV": [null, 0, null], "mean_distance_from_Ta_to_its_6_nearest_O_Å": [null, 2.198, null]}, "(+1/0)_above_the_valence_band_eV": [4.619, 4.628, 4.652], "(0/-1)_above_the_valence_band_eV": [null, 5.01, null]}, "biaxial_strain_on_(0 0 1)": {"strain_%": [-2.0, -1.0, 0.0, 1.0, 2.0], "stress_GPa": [-8.91, -4.41, 0.0, 4.24, 8.28], "volume_change_per_unit_strain": 1.08, "band_gap_eV": [5.882, 5.782, 5.718, 5.67, 5.63], "rise_of_the_valence_top_beyond_its_mean_slope_meV": [-37, -8, 0, -7, -28], "charge_+1": {"change_in_formation_energy_meV": [372, 187, 0, -190, -386], "the_same_at_the_conduction_band_meV": [536, 251, 0, -239, -474], "mean_distance_from_Ta_to_its_6_nearest_O_Å": [2.177, 2.18, 2.184, 2.187, 2.191]}, "charge_0": {"change_in_formation_energy_meV": [560, 267, 0, -250, -485], "mean_distance_from_Ta_to_its_5_nearest_O_Å": [2.146, 2.149, 2.152, 2.155, 2.159]}, "charge_-1": {"change_in_formation_energy_meV": [null, null, 0, null, null], "mean_distance_from_Ta_to_its_6_nearest_O_Å": [null, null, 2.198, null, null]}, "(+1/0)_above_the_valence_band_eV": [4.816, 4.708, 4.628, 4.569, 4.529], "(0/-1)_above_the_valence_band_eV": [null, null, 5.01, null, null]}, "uniaxial_stress_along_[1 0 0]": {"strain_%": [-1.0, 0.0, 1.0], "stress_GPa": [-2.48, 0.0, 2.59], "volume_change_per_unit_strain": 0.49, "band_gap_eV": [5.737, 5.718, 5.7], "charge_+1": {"change_in_formation_energy_meV": [51, 0, -50], "the_same_at_the_conduction_band_meV": [70, 0, -68], "mean_distance_from_Ta_to_its_6_nearest_O_Å": [2.183, 2.184, 2.185]}, "charge_0": {"change_in_formation_energy_meV": [108, 0, -105], "mean_distance_from_Ta_to_its_5_nearest_O_Å": [2.15, 2.152, 2.153]}, "charge_-1": {"change_in_formation_energy_meV": [null, 0, null], "mean_distance_from_Ta_to_its_6_nearest_O_Å": [null, 2.198, null]}, "(+1/0)_above_the_valence_band_eV": [4.685, 4.628, 4.573], "(0/-1)_above_the_valence_band_eV": [null, 5.01, null]}}, "run_times": ["HSE06 relaxation and search for lower states of the perfect supercell, in the DFT code (144 atoms): 42 s on one H200.", "HSE06 relaxation and search for lower states, in the DFT code, 3 runs (145 atoms): 2,121 to 5,733 s each on 16 vCPUs (AMD EPYC, Intel Xeon, Intel Xeon 6975P-C).", "HSE06 relaxations and searches for lower states under strain of the perfect supercell, in the DFT code, 2 runs (144 atoms): 76 to 92 s each on one H200.", "HSE06 relaxations and searches for lower states under strain of the perfect supercell, in the DFT code (144 atoms): 138 s on one H100.", "HSE06 relaxations and searches for lower states under strain, in the DFT code, 2 runs (145 atoms): 16,786 to 24,149 s each on 16 vCPUs (AMD EPYC, Intel Xeon).", "DD-r²SCAN relaxation and search for lower states of the perfect supercell, in the DFT code (144 atoms): 56 s on one H200.", "DD-r²SCAN relaxation and search for lower states, in the DFT code, 3 runs (145 atoms): 78 to 86 s each on one H100.", "r²SCAN relaxation and search for lower states of the perfect supercell, in the DFT code (144 atoms): 178 s on 16 vCPUs (AMD EPYC).", "r²SCAN relaxation and search for lower states, in the DFT code, 3 runs (145 atoms): 510 to 537 s each on 16 vCPUs (AMD EPYC, Intel Xeon)."]}